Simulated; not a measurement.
{"series": "Adsorption of HBr on fluorinated crystalline oxides", "what_changes": "the oxide", "about": "These values are gathered from the members' own records, and the series may have further members that aren't given here. A pair of members is compared in the methods that have both. The methods disagree on it if two put it in opposite orders, each by more than any stated margin, and it's otherwise too close to tell if one is within that margin. Signs are counted likewise. A percentage is null where the mean size is within the margin. Agreement between methods doesn't show that they're right.", "quantities": [{"quantity": "adsorption energy, in eV", "methods_and_checks": ["Plane-wave PAW DFT, with one adsorbate in a periodic slab's cell. A learned potential proposed the poses, r²SCAN+rVV10 relaxed the best, and the other functionals took its lowest structure, which they relaxed again on metals and left as it was elsewhere, so another form may be lower in them. Each value is for the lowest structure found in which the adsorbate stays whole, counted from the clean slab and the free adsorbate, and is negative for binding. A member that reacted in every start, or in effect in its lowest structure, is missing. Reactions weren't searched for and no barrier was calculated, so a member with no remark on a lower product may be only metastable too. Members can also differ in their cell, as each one's coverage shows, and unlike surfaces in their slab's thickness and in how fully they're ended."], "members": [{"member": "fluorinated MgO(111), with 13.1 bridging F per nm²", "note": "1.1 per nm²; hydrogen-bonded; its class is unchecked against measurements", "r²SCAN+rVV10": -0.14, "rev-vdW-DF2": -0.12, "RPBE-D3": -0.19, "HSE06-D3": -0.22, "ωB97M-V": -0.13}, {"member": "fluorinated α-Al₂O₃(0001), with 15.3 bridging F per nm²", "note": "0.7 per nm²; no bond to the surface; its class is unchecked against measurements", "r²SCAN+rVV10": -0.16, "rev-vdW-DF2": -0.13, "RPBE-D3": -0.17, "HSE06-D3": -0.21, "ωB97M-V": -0.16}, {"member": "α-cristobalite SiO₂(101) with 4.9 F per nm²", "note": "0.6 per nm²; no bond to the surface; its class is unchecked against measurements", "r²SCAN+rVV10": -0.24, "rev-vdW-DF2": -0.19, "RPBE-D3": -0.22, "HSE06-D3": -0.25, "ωB97M-V": -0.23}, {"member": "fluorinated anatase TiO₂(101), with 5.2 terminal F and 5.2 bridging F per nm²", "note": "0.9 per nm²; hydrogen-bonded; its class is unchecked against measurements", "r²SCAN+rVV10": -0.21, "rev-vdW-DF2": -0.16, "RPBE-D3": -0.2, "HSE06-D3": -0.26, "ωB97M-V": -0.2}, {"member": "fluorinated wurtzite ZnO(10-10), with 11.9 F per nm²", "note": "0.7 per nm²; Br partly bonded to the surface's Zn at 3.08 Å, hydrogen-bonded; counted from a metastable form of the clean slab; the search also met a lower product of a reaction, at -1.52 eV in r²SCAN+rVV10; its class is unchecked against measurements", "r²SCAN+rVV10": -0.46, "rev-vdW-DF2": -0.3, "RPBE-D3": -0.25, "HSE06-D3": -0.38, "ωB97M-V": -0.37}, {"member": "fluorinated β-Ga₂O₃(010), with 2.9 terminal F and 8.7 bridging F per nm²", "note": "0.7 per nm²; Br bonded to the surface's Ga at 2.74 Å, hydrogen-bonded; counted from a metastable form of the clean slab; the search also met a lower product of a reaction, at -1.66 eV in r²SCAN+rVV10; its class is unchecked against measurements", "r²SCAN+rVV10": -0.74, "rev-vdW-DF2": -0.61, "RPBE-D3": -0.5, "HSE06-D3": -0.67, "ωB97M-V": -0.66}, {"member": "fluorinated rutile GeO₂(110), with 5.6 terminal F and 5.6 bridging F per nm²", "note": "0.9 per nm²; no bond to the surface; its class is unchecked against measurements", "r²SCAN+rVV10": -0.27, "rev-vdW-DF2": -0.24, "RPBE-D3": -0.24, "HSE06-D3": -0.29, "ωB97M-V": -0.26}, {"member": "fluorinated bixbyite Y₂O₃(111), with 3.1 bridging F per nm²", "note": "0.5 per nm²; Br bonded to the surface's Y at 3.35 Å; the search also met a lower product of a reaction, at -2.88 eV in r²SCAN+rVV10; its class is unchecked against measurements", "r²SCAN+rVV10": -0.46, "rev-vdW-DF2": -0.38, "RPBE-D3": -0.33, "HSE06-D3": -0.51, "ωB97M-V": -0.45}, {"member": "fluorinated monoclinic ZrO₂(-111), with 18.0 F per nm²", "note": "0.8 per nm²; Br partly bonded to the surface's Zr at 3.37 Å; counted from a metastable form of the clean slab; its class is unchecked against measurements", "r²SCAN+rVV10": -0.38, "rev-vdW-DF2": -0.27, "RPBE-D3": -0.16, "HSE06-D3": -0.41, "ωB97M-V": -0.39}, {"member": "fluorinated bixbyite In₂O₃(111), with 3.4 bridging F per nm²", "note": "0.6 per nm²; Br bonded to the surface's In at 2.97 Å; the search also met a lower product of a reaction, at -2.04 eV in r²SCAN+rVV10; its class is unchecked against measurements", "r²SCAN+rVV10": -0.53, "rev-vdW-DF2": -0.43, "RPBE-D3": -0.39, "HSE06-D3": -0.55, "ωB97M-V": -0.51}, {"member": "fluorinated rutile SnO₂(110), with 4.7 terminal F and 4.7 bridging F per nm²", "note": "0.8 per nm²; hydrogen-bonded; its class is unchecked against measurements", "r²SCAN+rVV10": -0.34, "rev-vdW-DF2": -0.33, "RPBE-D3": -0.3, "HSE06-D3": -0.35, "ωB97M-V": -0.3}, {"member": "fluorinated hexagonal La₂O₃(0001), with 15.0 F per nm²", "note": "0.8 per nm²; Br bonded to the surface's La at 3.34 Å, hydrogen-bonded; counted from a metastable form of the clean slab; the search also met a lower product of a reaction, at -0.62 eV in r²SCAN+rVV10; its class is unchecked against measurements", "r²SCAN+rVV10": -0.39, "rev-vdW-DF2": -0.32, "RPBE-D3": -0.27, "HSE06-D3": -0.42, "ωB97M-V": -0.37}, {"member": "fluorinated monoclinic HfO₂(-111), with 18.3 F per nm²", "note": "0.8 per nm²; Br partly bonded to the surface's Hf at 3.38 Å; counted from a metastable form of the clean slab; its class is unchecked against measurements", "r²SCAN+rVV10": -0.37, "rev-vdW-DF2": -0.25, "RPBE-D3": -0.14, "HSE06-D3": -0.39, "ωB97M-V": -0.38}], "agreement": {"margin": 0.05, "all methods": {"on_each_member's_sign": {"agree": 13, "disagree": 0}, "on_each_pair's_order": {"agree": 40, "disagree": 7, "too_close_to_tell": 31}}, "rev-vdW-DF2 against r²SCAN+rVV10": {"on_each_member's_sign": {"agree": 13, "disagree": 0}, "on_each_pair's_order": {"agree": 58, "disagree": 0, "too_close_to_tell": 20}, "mean_difference": 0.0738, "mean_absolute_difference_as_percent_of_the_mean_size": 20.5, "mean_absolute_difference_in_changes_between_members_as_percent_of_their_mean_size": 29.5}, "RPBE-D3 against r²SCAN+rVV10": {"on_each_member's_sign": {"agree": 13, "disagree": 0}, "on_each_pair's_order": {"agree": 44, "disagree": 5, "too_close_to_tell": 29}, "mean_difference": 0.102, "mean_absolute_difference_as_percent_of_the_mean_size": 30.9, "mean_absolute_difference_in_changes_between_members_as_percent_of_their_mean_size": 63.1}, "HSE06-D3 against r²SCAN+rVV10": {"on_each_member's_sign": {"agree": 13, "disagree": 0}, "on_each_pair's_order": {"agree": 58, "disagree": 0, "too_close_to_tell": 20}, "mean_difference": -0.0169, "mean_absolute_difference_as_percent_of_the_mean_size": 11.1, "mean_absolute_difference_in_changes_between_members_as_percent_of_their_mean_size": 25.3}, "ωB97M-V against r²SCAN+rVV10": {"on_each_member's_sign": {"agree": 13, "disagree": 0}, "on_each_pair's_order": {"agree": 63, "disagree": 0, "too_close_to_tell": 15}, "mean_difference": 0.0215, "mean_absolute_difference_as_percent_of_the_mean_size": 6.8, "mean_absolute_difference_in_changes_between_members_as_percent_of_their_mean_size": 17.1}}}]}